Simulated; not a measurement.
{"title": "Ordered monolayers of R–SH (R = 12,12,12-trifluorododecyl) on bare NiAl(110)", "method": "Plane-wave PAW DFT in VASP 6.6.1, at 0 K with no vibrations. rev-vdW-DF2 relaxed the structures, and r²SCAN+rVV10, optB88-vdW and BEEF-vdW are single points on those. The three vdW-DFs use VASP's recommended PAW datasets at 500 eV, and r²SCAN+rVV10 harder ones at 600 eV. The single points have real-space projectors, a dipole correction and on a metal a finer mesh of k-points than the relaxations. Smearing is Gaussian, of 0.15 eV on a metal and otherwise 0.03, and energies are extrapolated to none. At each density, rigid molecules with extended chains were packed from random starts, the learned potential PET-MAD-S with D3 relaxed and varied the best of those, and DFT relaxed the lowest few. The free molecule is the lowest of up to four conformers, with its chain extended.", "known_errors": "This kind of calculation missed our marks against measured monolayers, each of which was compared at its measured density, or else at the one with the lowest energy per molecule. For 33 layers the change of work function was off by 0.5 to 0.6 eV (69 to 87%, by the functional), mostly too negative, which is about as poor as guessing one value. Only 8 of those were measured from a clean face, and there rev-vdW-DF2 was off by 0.4 eV (56%). The tilts of 22 were off by 23° (109%), mostly too large. The thicknesses of 13 were off by 18%, and the densities of 18 by 19%, both mostly too small. The energies are unchecked. A second, harder search of 55 random layers found a packing over 0.1 eV lower for 3 of them, by up to 0.3 eV (16%). It moved their changes of work function, which depend strongly on the packing, by about 0.14 eV (12%) on average, and by up to 1.6 eV. Finer k-points moved 16 layers' energies by at most 0.02 eV (0.3% on average). The layer is a perfect crystal with at most three molecules in its cell, on a flat face. So small a cell can space the heads unevenly, which overstates a layer's crowding. A real layer has disordered chains, domains and pinholes, and may rebuild the face, as thiolates do on Cu, Ag and Au by binding adatoms. The search started from the stated form of the head, with acidic protons free to move, so another form may be lower. No barrier to forming the layer, or to its falling apart, was calculated. The energies leave out the entropy that a gas loses on binding, and any solvent, so they don't by themselves say which density forms. ", "face": {"name": "bare NiAl(110)", "made": "The slab was cut from the bulk crystal, with 4 atomic layers. The lowest 2 are held at the bulk's places. It keeps the lattice constants of r²SCAN+rVV10, and was relaxed again in each layer's own cell."}, "molecule": {"formula": "C₁₂H₂₃F₃S", "smiles": "SCCCCCCCCCCCC(F)(F)F", "R": "12,12,12-trifluorododecyl"}, "equation": "R–SH → RS* + ½ H₂", "notation": "* marks what is on the face, and a negative energy is downhill from the clean face and the gas. A tilt is from the face's normal, and the thickness runs from the clean face's highest atom to each molecule's highest, both other than H, and is averaged over the cell's molecules. The change of work function is that of the vacuum level over the face, against that under the slab.", "layers": [{"molecules_per_nm²": 4.33, "area_per_molecule_Å²": 23.1, "molecules_in_the_cell": 1, "k_points": "9×9", "energy_of_the_equation_per_molecule_eV": {"rev-vdW-DF2": -2.12, "r²SCAN+rVV10": -2.23, "optB88-vdW": -2.47, "BEEF-vdW": -1.65}, "energy_per_area_in_rev-vdW-DF2_eV_per_nm²": -9.2, "change_of_work_function_eV": {"rev-vdW-DF2": -0.22, "r²SCAN+rVV10": -0.34, "optB88-vdW": -0.16, "BEEF-vdW": -0.1}, "work_function_of_the_clean_slab_eV": {"rev-vdW-DF2": 4.95, "r²SCAN+rVV10": 4.9, "optB88-vdW": 4.92, "BEEF-vdW": 4.93}, "tilt_of_each_tail_degrees": [39], "thickness_Å": 14.9, "gauche_bonds_within_the_cell's_tails": 0, "each_molecule's_bonds_to_the_face_Å": ["S–Ni 2.26, S–Ni 2.26, S–Al 2.73"], "packings_relaxed_with_the_potential": 58, "DFT's_other_packings_above_it_eV_per_molecule": [0.01, 0.12]}, {"molecules_per_nm²": 3.46, "area_per_molecule_Å²": 28.9, "molecules_in_the_cell": 2, "k_points": "5×6", "energy_of_the_equation_per_molecule_eV": {"rev-vdW-DF2": -2.18, "r²SCAN+rVV10": -2.26, "optB88-vdW": -2.58, "BEEF-vdW": -1.76}, "energy_per_area_in_rev-vdW-DF2_eV_per_nm²": -7.6, "change_of_work_function_eV": {"rev-vdW-DF2": 0.34, "r²SCAN+rVV10": 0.25, "optB88-vdW": 0.38, "BEEF-vdW": 0.44}, "work_function_of_the_clean_slab_eV": {"rev-vdW-DF2": 4.89, "r²SCAN+rVV10": 4.86, "optB88-vdW": 4.88, "BEEF-vdW": 4.89}, "tilt_of_each_tail_degrees": [51, 52], "thickness_Å": 12.6, "gauche_bonds_within_the_cell's_tails": 0, "each_molecule's_bonds_to_the_face_Å": ["S–Ni 2.29, S–Al 2.37", "S–Ni 2.29, S–Al 2.37"], "packings_relaxed_with_the_potential": 80, "DFT's_other_packings_above_it_eV_per_molecule": [0.03, 0.11]}, {"molecules_per_nm²": 2.89, "area_per_molecule_Å²": 34.6, "molecules_in_the_cell": 1, "k_points": "6×8", "energy_of_the_equation_per_molecule_eV": {"rev-vdW-DF2": -2.2, "r²SCAN+rVV10": -2.34, "optB88-vdW": -2.58, "BEEF-vdW": -1.63}, "energy_per_area_in_rev-vdW-DF2_eV_per_nm²": -6.3, "change_of_work_function_eV": {"rev-vdW-DF2": -0.2, "r²SCAN+rVV10": -0.28, "optB88-vdW": -0.19, "BEEF-vdW": -0.12}, "work_function_of_the_clean_slab_eV": {"rev-vdW-DF2": 4.92, "r²SCAN+rVV10": 4.88, "optB88-vdW": 4.9, "BEEF-vdW": 4.91}, "tilt_of_each_tail_degrees": [61], "thickness_Å": 10.4, "gauche_bonds_within_the_cell's_tails": 0, "each_molecule's_bonds_to_the_face_Å": ["S–Ni 2.28, S–Al 2.37"], "packings_relaxed_with_the_potential": 63, "DFT's_other_packings_above_it_eV_per_molecule": [0.19, 0.22]}], "between_the_densities": {"molecules_per_nm²_with_the_lowest_energy_per_molecule": {"rev-vdW-DF2": 2.89, "r²SCAN+rVV10": 2.89, "optB88-vdW": 2.89, "BEEF-vdW": 3.46}, "one_density_is_within_0.05_eV_of_the_lowest_in_every_method": false, "energy_of_each_added_molecule_eV": {"from 2.89 to 3.46 per nm²": {"rev-vdW-DF2": -2.1, "r²SCAN+rVV10": -1.9, "optB88-vdW": -2.5, "BEEF-vdW": -2.4}, "from 3.46 to 4.33 per nm²": {"rev-vdW-DF2": -1.9, "r²SCAN+rVV10": -2.1, "optB88-vdW": -2.0, "BEEF-vdW": -1.2}}, "note": "An added molecule's energy is a small difference between two layers, which magnifies their errors several times."}, "structure_of_one_layer": {"molecules_per_nm²": 4.33, "cell_Å": [[-2.857, 4.041, 0.0], [-2.857, -4.041, 0.0], [0.0, 0.0, 42.0]], "atoms_Å": ["Ni -2.86 2.02 1.00 held", "Al -4.29 0.00 1.00 held", "Ni 0.00 0.00 3.02 held", "Al -1.43 -2.02 3.02 held", "Ni -2.85 -1.99 5.05", "Al -1.43 0.04 5.07", "Ni -2.88 0.04 7.13", "Al -1.42 1.98 7.05", "Ni -2.86 -2.02 1.00 held", "Al -1.43 0.00 1.00 held", "Ni -2.86 0.00 3.02 held", "Al -1.43 2.02 3.02 held", "Ni -2.87 2.06 5.06", "Al -4.28 0.03 5.06", "Ni 0.03 0.04 7.12", "Al -1.43 -1.93 7.08", "S -4.29 0.08 8.90", "C -4.37 1.44 10.17", "C -5.70 1.41 10.90", "C -5.71 2.35 12.11", "C -7.07 2.40 12.81", "C -7.06 3.24 14.08", "C -8.43 3.36 14.75", "C -8.40 4.13 16.07", "C -9.77 4.26 16.74", "C -9.70 5.00 18.07", "C -11.06 5.15 18.77", "C -10.90 5.82 20.13", "C -12.18 5.91 20.91", "F -12.04 6.62 22.06", "F -13.19 6.53 20.19", "F -12.68 4.68 21.26", "H -4.19 2.43 9.70", "H -3.52 1.23 10.85", "H -5.92 0.38 11.23", "H -6.51 1.69 10.20", "H -4.94 2.02 12.84", "H -5.42 3.37 11.79", "H -7.82 2.81 12.10", "H -7.40 1.38 13.05", "H -6.67 4.26 13.86", "H -6.34 2.80 14.80", "H -9.14 3.85 14.05", "H -8.84 2.35 14.93", "H -7.70 3.63 16.76", "H -7.98 5.14 15.89", "H -10.47 4.78 16.05", "H -10.19 3.25 16.90", "H -9.26 6.01 17.91", "H -9.00 4.47 18.75", "H -11.74 5.73 18.13", "H -11.51 4.15 18.89", "H -10.18 5.27 20.76", "H -10.52 6.85 20.02"]}, "run_times": ["rev-vdW-DF2 relaxation of a molecule in VASP, with the learned potential PET-MAD-S choosing the steps, 2 runs (39 atoms): 361 to 436 s each on 32 vCPUs (AMD EPYC).", "single points of a molecule in VASP, in rev-vdW-DF2, optB88-vdW, BEEF-vdW (39 atoms): 687 s on 32 vCPUs (AMD EPYC).", "single points of a molecule in VASP, in r²SCAN+rVV10 (39 atoms): 349 s on 32 vCPUs (AMD EPYC).", "rev-vdW-DF2 relaxation of a molecule in VASP, with the learned potential PET-MAD-S choosing the steps (2 atoms): 160 s on 8 vCPUs (AMD EPYC).", "single points of a molecule in VASP, in rev-vdW-DF2, optB88-vdW, BEEF-vdW (2 atoms): 206 s on 8 vCPUs (AMD EPYC).", "single points of a molecule in VASP, in r²SCAN+rVV10 (2 atoms): 183 s on 8 vCPUs (AMD EPYC).", "search over packings with the learned potential PET-MAD-S and D3, 2 runs (54 to 62 atoms): 233 to 373 s each on 16 vCPUs (AMD EPYC).", "rev-vdW-DF2 relaxation in VASP, with the learned potential PET-MAD-S choosing the steps, 9 runs (54 to 116 atoms): 1,078 to 7,030 s each on 32 vCPUs (AMD EPYC, Intel Xeon).", "rev-vdW-DF2 relaxation in VASP, with the learned potential PET-MAD-S choosing the steps, 7 runs (16 to 40 atoms): 409 to 2,277 s each on 16 vCPUs (AMD EPYC, Intel Xeon).", "single points in VASP, in rev-vdW-DF2, optB88-vdW, BEEF-vdW, 4 runs (54 to 116 atoms): 1,416 to 7,725 s each on 32 vCPUs (AMD EPYC, Intel Xeon).", "single points in VASP, in r²SCAN+rVV10, 6 runs (16 to 116 atoms): 2,711 to 19,569 s each on 32 vCPUs (AMD EPYC, Intel Xeon).", "single points in VASP, in rev-vdW-DF2, with spin, 3 runs (54 to 116 atoms): 720 to 1,413 s each on 32 vCPUs (AMD EPYC, Intel Xeon).", "single points in VASP, in rev-vdW-DF2, optB88-vdW, BEEF-vdW, 4 runs (16 to 40 atoms): 1,875 to 3,992 s each on 16 vCPUs (AMD EPYC).", "search over packings with the learned potential PET-MAD-S and D3 (116 atoms): 389 s on 32 vCPUs (Intel Xeon)."]}